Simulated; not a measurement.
{"subject": "Diffusion of N as an interstitial along the coincidence interface of Al3Sc(111) with Ti-terminated TiN(111)", "series": ["Interstitials diffusing along the coincidence interface of Al3Sc(111) with Ti-terminated TiN(111), in which the moving element changes", "Diffusion of N as an interstitial along interfaces of Al3Sc (L12), in which the liner or cap changes"], "method": "Plane-wave PAW r²SCAN, at a cutoff of 510 eV, with no spin–orbit coupling, zero-point energy, tunnelling or entropy. The periodic cell has 156 sites and one defect, 10.0 Å from its images. Its size is fixed, as are the atoms at its second interface, 14.3 Å away through the Al3Sc and 9.7 Å on the other side. The perfect crystal's cell has 108 sites, and meshes that are about as dense. A learned potential proposed the defect's forms and the hops between them, some of several atoms at once, from 4.5 Å into the Al3Sc, where heights are negative, to 1.0 Å beyond the interface. The guest wasn't tried on the sites of the TiN or inside that, where it may lie lower. An optimiser of ours then relaxed on r²SCAN's forces the forms that might be lowest, and the forms and saddles of the lowest routes, aiming at 0.03 eV/Å, on 4 k-points and with a Gaussian smearing of 0.25 eV. Those runs had no spin. Hops in which atoms pass from site to site in a ring round the cell, or that take an antisite about half its width from the rest of the defect, were left out. Each relaxed hop was traced from end to end, in steps that move no atom by more than about 1 Å, so a short one may have no points but its ends and its top. No frequencies were calculated. Each energy is a single point on 28 k-points, with a search for lower electronic states, extrapolated from a smearing of 0.15 eV. There the program solves a few k-points and interpolates to the rest, and the search's trials take a coarser mesh. The other methods are such single points on r²SCAN's deciding structures, on 28 k-points, scaled to their own volume of Al3Sc: PBEsol (480 eV, lengths × 0.9961) and RPBE (480 eV, lengths × 1.0128). Lengths, charges and moments are r²SCAN's. A route is a chain of hops that carries N on without end, at least partly along the named direction, and its migration barrier is its highest point over that defect's lowest form. Each migration barrier counts from the lowest state in its own cell, so where the interface binds the mover it can have a higher one than the crystal and still carry more.", "known_errors": "In random cases without a gap, a second search, twice as hard and on another potential, changed the easiest direction's value by 0.03 eV on average (2% of the mean value), and by over 0.1 eV in 4 of 32, and the other direction's by 0.02 eV on average (1% of the mean value), and by over 0.1 eV in 3 of 32. In tests, mostly of metals' grain boundaries, a new search in a cell of about twice the area changed the easiest direction's value by 0.15 eV on average (8% of the mean value), and by over 0.1 eV in 7 of 12, and the other direction's by 0.13 eV on average (6% of the mean value), and by over 0.1 eV in 3 of 11. One ordered boundary or interface at 0 K isn't a real one, which is more disordered and has many routes.", "lab_check": "This sort missed its lab check, of activation energies along wires' interfaces. Differences between liners or caps were off by 0.39 eV, or 128% of their measured size. Real liners and caps are often amorphous, and ours are crystals.", "clean_interface": {"method": "r²SCAN", "surface_cells_of_wire_and_partner": [1, 4], "angle_between_their_shortest_lattice_vectors_deg": 0.0, "wire_strain_percent": 0, "partner_principal_strains_percent": [-3.4, -3.4], "wire_thickness_A": 14.3, "partner_thickness_A": 9.7, "wire_atoms_in_a_full_layer": 12, "wire_atoms_added_at_the_interface": 0, "wires_outer_layers": [{"atoms": 12, "spacing_from_the_partners_first_layer_A": 2.33}], "pairs_across_the_interface": {"Al-N": {"shortest_A": 3.82}, "Al-Ti": {"shortest_A": 2.82, "within_3.37_A": {"pairs_per_nm2": 31.1, "mean_A": 2.82}}, "Sc-N": {"shortest_A": 4.02}, "Sc-Ti": {"shortest_A": 3.0, "within_3.96_A": {"pairs_per_nm2": 10.4, "mean_A": 3.0}}}, "work_of_separation_J_m2": 3.97, "work_of_parting_one_layer_within_the_wire_J_m2": 2.72, "found_by": "learned potentials' searches over translations and the number of the wire's formula units, with the lowest forms relaxed in r²SCAN. The orientation and termination were chosen, and the interface was kept sharp."}, "in_the_perfect_crystal": [{"defect": "N as an interstitial", "searched": {"PET-MAD": {"starts": 25, "forms": 2, "paths": 14}, "r²SCAN": {"forms": 2, "paths": 2}}, "forms": [{"form": "A", "N": {"neighbours_A": {"Al": [2.02, 2.02, 2.02, 2.02], "Sc": [2.16, 2.16]}, "next_atom_beyond_those_A": 3.56, "Voronoi_volume_A3": 8.8, "Bader_charge_e": -2.69}, "over_the_lowest_form_eV": {"r²SCAN": 0.0}}, {"form": "B", "N": {"neighbours_A": {"Al": [1.83, 1.83, 1.84], "Sc": [2.06]}, "next_atom_beyond_those_A": 3.17, "Voronoi_volume_A3": 10.4, "Bader_charge_e": -2.44}, "over_the_lowest_form_eV": {"r²SCAN": 0.7}}], "main_hops": [{"hop": 1, "between_forms": ["B", "B"], "atoms_that_move_A": [["N", 1.68]], "N_at_the_top": {"neighbours_A": {"Al": [1.81, 1.81]}, "next_atom_beyond_those_A": 2.07, "Voronoi_volume_A3": 9.7, "Bader_charge_e": -2.6}, "top_over_its_two_ends_eV": {"r²SCAN": [0.22, 0.22]}, "top_over_the_lowest_form_eV": {"r²SCAN": 0.92}}, {"hop": 2, "between_forms": ["A", "B"], "atoms_that_move_A": [["N", 1.89]], "N_at_the_top": {"neighbours_A": {"Al": [1.79, 1.79]}, "next_atom_beyond_those_A": 2.12, "Voronoi_volume_A3": 10.3, "Bader_charge_e": -2.35}, "top_over_its_two_ends_eV": {"r²SCAN": [1.06, 0.36]}, "top_over_the_lowest_form_eV": {"r²SCAN": 1.06}}], "lowest_route_in_any_direction": {"hops_in_a_repeat": 3, "repeat_A": 4.09, "highest_hop": 2, "migration_barrier_eV": {"r²SCAN": 1.06, "PBEsol": 1.1, "RPBE": 0.9}}}], "at_the_interface": [{"defect": "N as an interstitial", "searched": {"PET-MAD": {"starts": 71, "forms": 14, "paths": 177}, "r²SCAN": {"forms": 6, "paths": 5, "further_tops_looked_at": 19}}, "forms": [{"form": "A", "N": {"height_A": -0.16, "neighbours_A": {"Al": [1.96, 1.96], "Ti": [2.07, 2.11, 2.11], "Sc": [2.11]}, "next_atom_beyond_those_A": 2.6, "Voronoi_volume_A3": 8.6}, "over_the_lowest_form_eV": {"r²SCAN": 0.0}}, {"form": "B", "N": {"height_A": -2.51, "neighbours_A": {"Al": [1.97, 1.98, 2.14, 2.14], "Sc": [2.1, 2.13]}, "next_atom_beyond_those_A": 3.5, "Voronoi_volume_A3": 9.0}, "over_the_lowest_form_eV": {"r²SCAN": 0.76}}, {"form": "C", "N": {"height_A": -0.19, "neighbours_A": {"Al": [1.95, 1.95, 1.95], "Ti": [2.1, 2.1, 2.11]}, "next_atom_beyond_those_A": 2.62, "Voronoi_volume_A3": 8.3}, "over_the_lowest_form_eV": {"r²SCAN": 1.15}}, {"form": "D", "N": {"height_A": -1.5, "neighbours_A": {"Al": [1.82, 1.82, 1.95], "Sc": [2.01]}, "next_atom_beyond_those_A": 2.59, "Voronoi_volume_A3": 10.0}, "over_the_lowest_form_eV": {"r²SCAN": 1.2}}, {"form": "E", "N": {"height_A": -2.68, "neighbours_A": {"Al": [1.82, 1.83, 1.95], "Sc": [2.09]}, "next_atom_beyond_those_A": 2.71, "Voronoi_volume_A3": 10.3}, "over_the_lowest_form_eV": {"r²SCAN": 1.49}}], "main_hops": [{"hop": 1, "between_forms": ["D", "E"], "atoms_that_move_A": [["N", 1.67]], "N_at_the_top": {"height_A": -2.34, "neighbours_A": {"Al": [1.82, 1.84]}, "next_atom_beyond_those_A": 2.19, "Voronoi_volume_A3": 9.7}, "top_over_its_two_ends_eV": {"r²SCAN": [0.5, 0.21]}, "top_over_the_lowest_form_eV": {"r²SCAN": 1.7}}, {"hop": 2, "between_forms": ["E", "B"], "atoms_that_move_A": [["N", 1.53]], "N_at_the_top": {"height_A": -2.52, "neighbours_A": {"Al": [1.81, 1.82], "Sc": [2.08, 2.2]}, "next_atom_beyond_those_A": 2.53, "Voronoi_volume_A3": 10.3}, "top_over_its_two_ends_eV": {"r²SCAN": [0.22, 0.94]}, "top_over_the_lowest_form_eV": {"r²SCAN": 1.7}}, {"hop": 3, "between_forms": ["D", "C"], "atoms_that_move_A": [["N", 1.97]], "N_at_the_top": {"height_A": -0.59, "neighbours_A": {"Al": [1.82, 1.82], "Ti": [1.91], "Sc": [2.24]}, "next_atom_beyond_those_A": 2.77, "Voronoi_volume_A3": 10.3}, "top_over_its_two_ends_eV": {"r²SCAN": [0.5, 0.55]}, "top_over_the_lowest_form_eV": {"r²SCAN": 1.7}}], "lowest_route_along_[10-1]": {"hops_in_a_repeat": 6, "repeat_A": {"[10-1]": 2.89, "[-12-1]": 5.01}, "highest_hop": 3, "migration_barrier_eV": {"r²SCAN": 1.7, "PBEsol": 1.76, "RPBE": 1.5}}, "lowest_route_along_[-12-1]": {"hops_in_a_repeat": 6, "repeat_A": {"[10-1]": 2.89, "[-12-1]": 5.01}, "highest_hop": 3, "migration_barrier_eV": {"r²SCAN": 1.7, "PBEsol": 1.76, "RPBE": 1.5}}}], "result": {"in the perfect crystal": {"migration_barrier_eV": {"r²SCAN": 1.06, "PBEsol": 1.1, "RPBE": 0.9}}, "along [10-1]": {"migration_barrier_eV": {"r²SCAN": 1.7, "PBEsol": 1.76, "RPBE": 1.5}}, "along [-12-1]": {"migration_barrier_eV": {"r²SCAN": 1.7, "PBEsol": 1.76, "RPBE": 1.5}}, "segregation_energy_eV_negative_if_bound": {"r²SCAN": -1.05, "PBEsol": -1.04, "RPBE": -0.91}, "easiest_top_over_the_lowest_state_in_the_perfect_crystal_eV": {"r²SCAN": 0.65, "PBEsol": 0.72, "RPBE": 0.59}, "easiest_direction_less_the_perfect_crystal_eV": {"r²SCAN": 0.64, "PBEsol": 0.66, "RPBE": 0.6}, "agreement": "The methods agree on the sign. In r²SCAN, PBEsol and RPBE the migration barrier is higher along the interface. They span 0.06 eV, or 9% of the largest.", "with_the_segregation_energy_counted": {"about": "That difference plus the segregation energy is the change in the activation energy of the flux that this defect carries, while it's dilute and in equilibrium with the perfect crystal. A strongly bound one soon fills its sites, and then gains less. Another defect may carry more.", "easiest_direction_less_the_perfect_crystal_eV": {"r²SCAN": -0.41, "PBEsol": -0.38, "RPBE": -0.31}, "agreement": "The methods agree on the sign. In r²SCAN, PBEsol and RPBE that flux has a lower activation energy along the interface. They span 0.10 eV, or 24% of the largest."}, "log10_rates": {"about": "The common logarithm of (kT/h) exp(−E/kT), per second, with that migration barrier as E. The prefactor is assumed, and entropies and correlation are left out, so it may be off by a few powers of ten. It's for a defect that is already there.", "at_100_C": {"easiest direction": {"r²SCAN": -10.1, "PBEsol": -10.9, "RPBE": -7.4, "spread": 3.5}, "perfect crystal": {"r²SCAN": -1.4, "PBEsol": -2.0, "RPBE": 0.7, "spread": 2.7}}, "at_400_C": {"easiest direction": {"r²SCAN": 0.4, "PBEsol": -0.0, "RPBE": 1.9, "spread": 1.9}, "perfect crystal": {"r²SCAN": 5.2, "PBEsol": 4.9, "RPBE": 6.4, "spread": 1.5}}}}, "structures": {"of": "N as an interstitial, at the interface, relaxed in r²SCAN", "cell_A": [[8.6688, 5.0049, 0.0], [-8.6688, 5.0049, 0.0], [0.0, 0.0, 23.9776]], "interface_at_z_A": 11.99, "symbols": "Sc Al Al Al N N N N Ti Ti Ti Ti Sc Al Al Al N N N N Ti Ti Ti Ti Sc Al Al Al N N N N Ti Ti Ti Ti Sc Al Al Al Sc Al Al Al Sc Al Al Al Sc Al Al Al Sc Al Al Al Ti Ti Ti Ti N N N N Ti Ti Ti Ti N N N N Ti Ti Ti Ti Sc Al Al Al Sc Al Al Al Sc Al Al Al Sc Al Al Al Sc Al Al Al Ti Ti Ti Ti N N N N Ti Ti Ti Ti N N N N Ti Ti Ti Ti Sc Al Al Al Sc Al Al Al Sc Al Al Al Sc Al Al Al Sc Al Al Al Ti Ti Ti Ti N N N N Ti Ti Ti Ti N N N N Ti Ti Ti Ti N", "lowest_form_A": [[1.44, 4.17, 23.0], [0.05, 1.64, 22.81], [-1.45, 4.23, 22.81], [2.84, 1.64, 22.81], [1.44, 0.84, 19.34], [2.9, 3.34, 19.35], [4.33, 0.85, 19.35], [-0.01, 3.34, 19.35], [0.01, 0.01, 20.51], [1.44, 2.5, 20.51], [2.88, 0.01, 20.51], [-1.45, 2.51, 20.58], [-1.45, 9.18, 23.0], [-2.84, 6.65, 22.81], [-4.34, 9.23, 22.81], [-0.05, 6.65, 22.81], [-1.45, 5.84, 19.34], [0.01, 8.34, 19.35], [1.44, 5.85, 19.35], [-2.9, 8.34, 19.35], [-2.88, 5.01, 20.51], [-1.45, 7.5, 20.51], [-0.01, 5.01, 20.51], [-4.34, 7.51, 20.58], [4.33, 9.18, 23.0], [2.94, 6.65, 22.81], [1.44, 9.23, 22.81], [5.73, 6.65, 22.81], [4.33, 5.84, 19.34], [5.79, 8.34, 19.35], [7.22, 5.85, 19.35], [2.88, 8.34, 19.35], [2.9, 5.01, 20.51], [4.33, 7.5, 20.51], [5.77, 5.01, 20.51], [1.44, 7.51, 20.58], [-1.44, 2.5, 1.27], [2.87, 0.02, 1.29], [1.44, 2.48, 1.29], [0.02, 0.01, 1.29], [1.44, 0.84, 3.64], [2.89, 3.34, 3.66], [4.33, 0.85, 3.66], [-0.0, 3.34, 3.66], [1.44, 4.18, 6.03], [-0.01, 1.68, 6.01], [-1.45, 4.17, 6.01], [2.89, 1.68, 6.01], [-1.45, 2.51, 8.4], [0.01, 5.0, 8.38], [1.44, 2.54, 8.39], [2.88, 5.01, 8.36], [1.43, 0.83, 10.63], [2.88, 3.36, 10.8], [4.34, 0.82, 10.8], [0.01, 3.38, 10.84], [2.89, 0.05, 13.15], [-1.44, 2.5, 13.1], [5.77, -0.0, 13.17], [1.48, 2.49, 13.15], [1.45, 4.17, 14.34], [-0.0, 1.67, 14.33], [-1.44, 4.16, 14.32], [2.9, 1.68, 14.43], [0.0, 3.34, 15.56], [4.35, 0.82, 15.59], [2.88, 3.36, 15.59], [1.43, 0.83, 15.58], [1.44, 2.51, 16.84], [-0.0, 0.0, 16.84], [-1.44, 2.5, 16.84], [2.89, 0.0, 16.84], [-0.0, 1.67, 18.12], [1.44, 4.18, 18.12], [2.89, 1.67, 18.12], [-1.45, 4.18, 18.12], [-4.34, 7.51, 1.27], [-0.02, 5.02, 1.29], [-1.44, 7.49, 1.29], [-2.87, 5.02, 1.29], [-1.44, 5.84, 3.64], [0.0, 8.34, 3.66], [1.44, 5.85, 3.66], [-2.9, 8.34, 3.65], [-1.45, 9.18, 6.03], [-2.9, 6.68, 6.0], [-4.34, 9.18, 6.0], [0.0, 6.68, 6.01], [-4.32, 7.52, 8.36], [-2.87, 10.01, 8.38], [-1.44, 7.54, 8.38], [-0.03, 10.0, 8.37], [-1.47, 5.85, 10.66], [-0.06, 8.36, 10.86], [1.43, 5.79, 10.87], [-2.86, 8.36, 10.85], [0.01, 4.99, 13.16], [-4.36, 7.5, 13.14], [2.88, 5.01, 13.17], [-1.46, 7.51, 13.17], [-1.45, 9.18, 14.33], [-2.9, 6.67, 14.35], [-4.34, 9.18, 14.35], [0.01, 6.68, 14.32], [-2.89, 8.35, 15.57], [1.45, 5.85, 15.56], [-0.01, 8.34, 15.56], [-1.44, 5.84, 15.56], [-1.45, 7.51, 16.84], [-2.89, 5.0, 16.84], [-4.33, 7.51, 16.85], [0.0, 5.01, 16.84], [-2.89, 6.68, 18.12], [-1.44, 9.18, 18.12], [-0.0, 6.68, 18.12], [-4.33, 9.18, 18.12], [1.44, 7.51, 1.28], [5.76, 5.02, 1.29], [4.33, 7.49, 1.29], [2.91, 5.02, 1.29], [4.33, 5.84, 3.64], [5.78, 8.34, 3.66], [7.22, 5.85, 3.66], [2.88, 8.34, 3.66], [4.33, 9.18, 6.03], [2.88, 6.68, 6.01], [1.44, 9.17, 6.01], [5.78, 6.68, 6.01], [1.44, 7.51, 8.4], [2.91, 10.0, 8.39], [4.33, 7.54, 8.38], [5.78, 10.01, 8.36], [4.32, 5.83, 10.66], [5.72, 8.37, 10.86], [7.2, 5.78, 10.86], [2.93, 8.34, 10.84], [5.78, 5.0, 13.17], [1.44, 7.52, 13.1], [8.65, 5.0, 13.18], [4.33, 7.53, 13.16], [4.33, 9.18, 14.34], [2.88, 6.69, 14.32], [1.44, 9.18, 14.33], [5.78, 6.68, 14.32], [2.89, 8.35, 15.56], [7.22, 5.84, 15.56], [5.79, 8.34, 15.56], [4.33, 5.85, 15.56], [4.33, 7.52, 16.84], [2.89, 5.01, 16.84], [1.44, 7.51, 16.84], [5.78, 5.01, 16.84], [2.89, 6.67, 18.11], [4.33, 9.18, 18.12], [5.78, 6.68, 18.12], [1.44, 9.18, 18.12], [-5.74, 6.7, 11.83]], "top_of_the_easiest_route_A": [[1.44, 4.17, 23.0], [0.05, 1.64, 22.81], [-1.45, 4.23, 22.81], [2.84, 1.64, 22.81], [1.44, 0.84, 19.34], [2.9, 3.34, 19.35], [4.33, 0.85, 19.35], [-0.01, 3.34, 19.35], [0.01, 0.01, 20.51], [1.44, 2.5, 20.51], [2.88, 0.01, 20.51], [-1.45, 2.51, 20.58], [-1.45, 9.18, 23.0], [-2.84, 6.65, 22.81], [-4.34, 9.23, 22.81], [-0.05, 6.65, 22.81], [-1.45, 5.84, 19.34], [0.01, 8.34, 19.35], [1.44, 5.85, 19.35], [-2.9, 8.34, 19.35], [-2.88, 5.01, 20.51], [-1.45, 7.5, 20.51], [-0.01, 5.01, 20.51], [-4.34, 7.51, 20.58], [4.33, 9.18, 23.0], [2.94, 6.65, 22.81], [1.44, 9.23, 22.81], [5.73, 6.65, 22.81], [4.33, 5.84, 19.34], [5.79, 8.34, 19.35], [7.22, 5.85, 19.35], [2.88, 8.34, 19.35], [2.9, 5.01, 20.51], [4.33, 7.5, 20.51], [5.77, 5.01, 20.51], [1.44, 7.51, 20.58], [-1.45, 2.5, 1.27], [2.86, 0.01, 1.29], [1.44, 2.48, 1.29], [0.01, 0.01, 1.29], [1.43, 0.83, 3.63], [2.88, 3.33, 3.66], [4.32, 0.83, 3.66], [-0.02, 3.33, 3.65], [1.42, 4.16, 6.03], [-0.03, 1.67, 5.99], [-1.47, 4.16, 6.0], [2.86, 1.66, 6.01], [-1.47, 2.52, 8.37], [-0.01, 4.99, 8.38], [1.42, 2.51, 8.4], [2.85, 4.97, 8.38], [1.29, 0.75, 10.67], [2.8, 3.31, 10.86], [4.26, 0.78, 10.86], [0.0, 3.34, 10.88], [2.89, -0.0, 13.18], [-1.46, 2.55, 13.15], [5.76, 0.01, 13.17], [1.44, 2.51, 13.18], [1.44, 4.17, 14.34], [-0.01, 1.69, 14.36], [-1.45, 4.18, 14.34], [2.9, 1.68, 14.33], [0.0, 3.35, 15.57], [4.34, 0.84, 15.56], [2.89, 3.34, 15.56], [1.45, 0.84, 15.57], [1.45, 2.51, 16.84], [0.0, 0.0, 16.84], [-1.45, 2.51, 16.84], [2.89, 0.01, 16.84], [0.0, 1.67, 18.12], [1.44, 4.17, 18.12], [2.89, 1.67, 18.12], [-1.45, 4.18, 18.12], [-4.34, 7.51, 1.27], [-0.03, 5.02, 1.29], [-1.45, 7.48, 1.29], [-2.88, 5.01, 1.29], [-1.46, 5.84, 3.64], [-0.01, 8.34, 3.65], [1.43, 5.84, 3.65], [-2.91, 8.33, 3.65], [-1.48, 9.16, 5.99], [-2.92, 6.67, 6.01], [-4.36, 9.16, 6.01], [-0.02, 6.67, 6.01], [-4.36, 7.5, 8.38], [-2.9, 10.0, 8.37], [-1.47, 7.52, 8.37], [-0.02, 10.01, 8.25], [-1.51, 5.8, 10.66], [0.01, 8.09, 10.76], [1.42, 5.72, 10.87], [-2.89, 8.35, 10.81], [0.0, 5.01, 13.18], [-4.33, 7.52, 13.09], [2.89, 4.99, 13.17], [-1.44, 7.52, 13.14], [-1.44, 9.18, 14.34], [-2.89, 6.69, 14.32], [-4.32, 9.18, 14.32], [0.01, 6.68, 14.34], [-2.89, 8.35, 15.56], [1.45, 5.84, 15.57], [0.0, 8.34, 15.57], [-1.44, 5.85, 15.56], [-1.45, 7.51, 16.84], [-2.89, 5.01, 16.84], [-4.34, 7.51, 16.84], [-0.0, 5.01, 16.85], [-2.89, 6.68, 18.11], [-1.44, 9.18, 18.12], [-0.0, 6.68, 18.12], [-4.33, 9.18, 18.11], [1.44, 7.51, 1.27], [5.75, 5.01, 1.29], [4.33, 7.48, 1.29], [2.9, 5.02, 1.29], [4.32, 5.83, 3.64], [5.77, 8.34, 3.66], [7.21, 5.84, 3.65], [2.87, 8.34, 3.65], [4.31, 9.17, 6.03], [2.86, 6.67, 6.0], [1.42, 9.16, 5.99], [5.76, 6.67, 6.01], [1.44, 7.49, 8.37], [2.87, 9.99, 8.39], [4.31, 7.52, 8.38], [5.72, 10.0, 8.38], [4.26, 5.82, 10.65], [5.66, 8.39, 10.87], [7.0, 5.99, 10.75], [2.89, 8.35, 10.88], [5.79, 5.01, 13.14], [1.47, 7.48, 13.15], [8.69, 5.02, 13.19], [4.34, 7.51, 13.17], [4.33, 9.18, 14.34], [2.89, 6.67, 14.34], [1.46, 9.16, 14.36], [5.79, 6.68, 14.34], [2.9, 8.34, 15.57], [7.22, 5.85, 15.57], [5.77, 8.35, 15.57], [4.34, 5.84, 15.56], [4.34, 7.51, 16.85], [2.89, 5.01, 16.84], [1.45, 7.51, 16.84], [5.78, 5.01, 16.84], [2.89, 6.68, 18.12], [4.33, 9.18, 18.12], [5.78, 6.68, 18.12], [1.44, 9.18, 18.12], [-0.55, -0.31, 11.4]]}, "run_times": ["search for forms and paths on the learned potential PET-MAD (157 atoms): 1,984 s on 16 vCPUs (AMD EPYC).", "r²SCAN relaxations of forms, paths and saddles in the DFT code, 26 runs (109 to 157 atoms): 119 to 4,288 s each on 8 vCPUs (AMD EPYC, Intel Xeon).", "search for forms and paths on the learned potential PET-MAD, 17 runs (109 to 157 atoms): 2 to 581 s each on 8 vCPUs (AMD EPYC, Intel Xeon).", "r²SCAN single point, with a search for lower electronic states, in the DFT code, 8 runs (157 atoms): 38 to 52 s each on one H100.", "PBEsol stresses of the perfect crystal, for its lattice, in the DFT code (4 atoms): 5 s on 16 vCPUs (AMD EPYC).", "PBEsol single point, with a search for lower electronic states, in the DFT code, 3 runs (157 atoms): 21 to 26 s each on one H100.", "RPBE stresses of the perfect crystal, for its lattice, in the DFT code (4 atoms): 5 s on 16 vCPUs (AMD EPYC).", "RPBE single point, with a search for lower electronic states, in the DFT code, 3 runs (157 atoms): 21 to 26 s each on one H100.", "r²SCAN single point, with a search for lower electronic states, in the DFT code (156 atoms): 36 s on one H200.", "PBEsol single point, with a search for lower electronic states, in the DFT code (156 atoms): 19 s on one H200.", "RPBE single point, with a search for lower electronic states, in the DFT code (156 atoms): 25 s on one H200.", "r²SCAN single point, with a search for lower electronic states, in the DFT code, 5 runs (108 to 109 atoms): 318 to 807 s each on 8 vCPUs (AMD EPYC, Intel Xeon).", "PBEsol single point, with a search for lower electronic states, in the DFT code, 3 runs (108 to 109 atoms): 115 to 207 s each on 8 vCPUs (AMD EPYC, Intel Xeon).", "RPBE single point, with a search for lower electronic states, in the DFT code, 3 runs (108 to 109 atoms): 118 to 182 s each on 8 vCPUs (AMD EPYC, Intel Xeon)."]}